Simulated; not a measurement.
{"material": "Cmcm LaRh(010) on Pm-3m KNiF₃(100)", "family": "metals on semiconductors and insulators", "design": {"substrate": "KNiF3", "film": "LaRh", "fit": 1}, "method": "One abrupt interface between two stoichiometric slabs in vacuum, at 0 K, with the film strained to the substrate. Indices are on the axes of each space group's standard setting. Each crystal was relaxed beforehand in r²SCAN+rVV10 in VASP. The learned potential PET-MAD ranked its faces and endings, and with D3 chose the arrangement, and but for magnetic metals and some other magnets set the film's thinning and inner displacements and each slab's far face, which DFT holds as they are. r²SCAN+rVV10 in our DFT code (PAW, 480 eV, dipole correction) relaxed up to 6 Å on each side of the interface, and the same atoms of each slab alone, for up to three pairs of endings. The values are those of the pair with the highest work of separation less the cost of its two cuts, which is the potential's less what the bare slabs gain in DFT. Band edges are those of the unstrained bulk crystals in HSE06, plus any spin–orbit shift from r²SCAN in VASP, lined up by the atoms' potentials in each slab's middle, and followed to the interface along any field there.", "check_against_measurements": {"summary": "The barriers were compared with published measurements on 249 pairs, whatever face was measured and with a pair's two barriers related by its measured gap, and were 0.45 eV off for electrons and 0.53 for holes (root mean square), with the largest misses on wide gaps. Their differences between two substrates under one metal beat predicting none, though for electrons only narrowly without the gaps of over 5 eV, but those between two metals on one substrate didn't: they were 0.44 eV off against 0.38, though 70% of those measured at 0.2 eV or more had the right sign. The works were compared with those of 62 pairs, mostly from liquid drops on ceramics or glass and then raised by 28% (the median by which the solid metals' calculated surface energies exceed their liquids' measured surface tensions), and were 0.76 J/m² too high on average, most of all on nitrides, SiC and diamond, and their differences were worse than predicting none (1.04 against 0.54 J/m²). The dipole is unchecked. Where two metals' barriers were calculated to differ by 0.65 eV or more, the measured difference was typically a third of that, so a ranking of metals is the calculation's, and may not hold in real contacts. The 25 electron barriers that were calculated at 0.6 eV or less, with 1.5 eV or more for holes, were 0.5 eV too low on average. About a fifth of the library was added after this comparison: most of its magnets, ordered alloys and semimetals, every crystal of over 24 atoms, and those with Pr, Nd or a noble gas. Eleven electron barriers with those metals, seven of them Cr's, were then 0.77 eV off, or 0.43 without Cr on BN, which was 2.2 eV too low. Three more were stopped unfinished.", "properties": {"electron barrier": {"bar": "missed, with an error in a change of substrate of 0.63 eV, against a bar of 0.40 and 1.31 for predicting no change", "least_change_taken_as_resolved": "0.65 eV"}, "hole barrier": {"bar": "missed, with an error in a change of substrate of 0.80 eV, against a bar of 0.40 and 1.71 for predicting no change", "least_change_taken_as_resolved": "0.8 eV"}}, "failed": {"a barrier's change between two metals on one substrate": "an error of 0.44 eV, against a bar of 0.40 and 0.38 for predicting no change", "work of separation": "an error in a change of 1.04 J/m², against a bar of 0.45 and 0.54 for predicting no change"}}, "known_limit": "Against measurements of liquid metals on crystals with a gap, this method's works of separation did worse than predicting no change. They are those of ideal, clean faces, and can be many times the measured ones, above all on diamond, SiC and nitrides. Our DFT code often warns that a k-mesh, which is shifted off Γ, lacks the crystal's symmetry. For 107 bulk crystals with that warning, the HSE06 gaps were within 0.1 eV of VASP's. Its effect on the slabs is untested.", "warnings": ["HSE06 can miss a magnet's gap by over 1 eV. It makes those of iron(III)'s and chromium(III)'s oxides too wide, and those of manganese(II)'s compounds too narrow.", "Nothing tests how far the two crystals would react in time, or whether this interface could be grown. Other faces, endings or oxygen contents can give very different values."], "substrate": {"formula": "KNiF3", "space_group": "Pm-3m", "lattice_lengths_A": [3.974, 3.974, 3.974], "face": "(100)", "cells_in_the_ending": 1, "outer_planes_before_relaxing": "Ni₂F₄, K₂F₂ at 2.0 Å", "on_the_relaxed_bare_face": "each element's outermost atom lies at a depth of 0.0 Å for F, 0.1 Å for Ni and 2.0 Å for K", "space_group_note": "The group is that without the spins. The cell was relaxed in a magnetic order of lower symmetry.", "hse06_gap_eV": 6.24, "r2scan_rvv10_gap_without_spin_orbit_coupling_eV": 3.26, "spin_orbit_coupling_included": false, "bare_ionisation_energy_eV": 7.9, "bare_electron_affinity_eV": 1.66}, "film": {"formula": "LaRh", "space_group": "Cmcm", "lattice_lengths_A": [3.966, 11.513, 4.098], "face": "(010)", "cells_in_the_ending": 1, "outer_planes_before_relaxing": "La, Rh at 0.6 Å, Rh at 2.6 Å", "on_the_relaxed_bare_face": "each element's outermost atom lies at a depth of 0.0 Å for La and 0.7 Å for Rh", "note": "The lattice lengths are the unstrained crystal's, and the bare levels the strained film's.", "bare_work_function_eV": 2.76}, "fit": "2 cells of LaRh(010) on 1 of KNiF₃(100), with [101] along [011], in 31.6 Å² and 66 atoms; the film is strained by +0.2% and −3.0% in the plane and +2.4% along its normal", "values": {"electron_barrier_eV": 1.88, "hole_barrier_eV": 4.36, "work_of_separation_J_per_m2": 2.45, "shortest_distance_across_A": 2.71, "interface_dipole_eV": -0.78}, "standard_errors": {}, "definitions": {"electron_barrier_eV": "The substrate's conduction edge less the Fermi level.", "hole_barrier_eV": "The Fermi level less the substrate's valence edge.", "work_of_separation_J_per_m2": "The energy to part the interface into two relaxed slabs, with the film still strained.", "shortest_distance_across_A": "The shortest distance between an atom of the substrate and one of the film.", "interface_dipole_eV": "How far joining raises the film's levels against the substrate's, from where a common vacuum level puts them."}, "search": ["the learned potential PET-MAD, with D3's dispersion, relaxed 32 placings of 2 pairs of endings, and has a work of separation of 1.59 J/m² for this one", "KNiF₃ ends, before relaxing and in one cell of its face, in Ni₂F₄, K₂F₂ at 2.0 Å", "LaRh ends, before relaxing and in one cell of its face, in La, Rh at 0.6 Å, Rh at 2.6 Å", "the potential has no spin, and was given Mg in place of Ni"], "other_endings": ["in the same DFT with KNiF₃ ending in K₂F₂, Ni₂F₄ at 2.0 Å, which ranks 1.60 J/m² behind: electron barrier 1.32 eV, hole barrier 4.93 eV, dipole +1.34 eV and work of separation 0.86 J/m², with a bare ionisation energy of 6.35 eV for KNiF₃ and La–F nearest across (its joined cell's furthest atom, of K, moved 0.22 Å; less sure, for charge in r²SCAN's own bands)"], "bonding": "shortest distance across 2.71 Å (Rh–Ni, the film's atom first); contacts within 1.17 times their covalent radii and 0.7 Å of both atoms' shortest: Rh–Ni 6.3 per nm² at 2.71 Å, La–F 25.3 per nm² at 2.76–2.80 Å, La–Ni 25.3 per nm² at 3.34 Å", "magnetism": ["bulk KNiF₃ is antiferromagnetic, with 1.7 µB on Ni, which came lowest from 4 collinear starts in VASP's r²SCAN before it was relaxed, by 38 meV for each magnetic atom; longer and non-collinear orders weren't tried, and the real crystal's may differ", "in our DFT code's spheres, which differ from VASP's, its magnetic atoms nearest the interface have 1.4 µB on Ni, against 1.7 µB on Ni at the bare face; inside the slab they have 1.7 µB on Ni", "KNiF₃'s cells are counted as magnetic ones, and its slab's moments needn't cancel", "with spins started as in the bulk, the joined cell has 0.0 µB, and its parts 0.0"], "moments_of_the_structures_atoms_bohr_magnetons": [0.0, 0.04, 0.0, -0.04, 1.67, -0.0, 0.0, -1.67, 0.0, -0.0, -0.0, 0.0, -0.0, -0.0, 1.67, -0.0, -0.0, -1.67, -0.0, -0.0, -0.0, 0.0, -0.0, -0.0, 1.68, 0.0, -0.0, -1.68, -0.0, 0.0, 0.0, -0.0, -0.0, 0.0, 1.68, -0.0, -0.0, -1.68, 0.0, 0.0, -0.0, -0.02, 0.0, 0.02, 1.44, -0.0, 0.0, -1.44, 0.0, -0.0, 0.0, 0.0, 0.0, -0.0, 0.0, 0.0, -0.08, -0.0, -0.0, 0.0, -0.0, 0.0, -0.0, -0.0, 0.08, -0.0], "structure": {"cell_A": [[5.62, 0.0, 0.0], [0.0, 5.62, 0.0], [0.0, 0.0, 43.2]], "symbols": "K F K F Ni F F Ni F F K F K F Ni F F Ni F F K F K F Ni F F Ni F F K F K F Ni F F Ni F F K F K F Ni F F Ni F F La Rh Rh La La Rh Rh La La Rh Rh La La Rh Rh La", "substrate_atoms": 50, "positions_from_the_learned_potential_A": [[0.0, 2.81, 7.17], [2.81, 2.81, 7.09], [2.81, 0.0, 7.17], [5.62, 0.0, 7.09], [2.81, 2.81, 9.06], [4.21, 1.4, 9.08], [4.21, 4.21, 9.08], [5.62, 0.0, 9.06], [1.4, 4.22, 9.08], [1.4, 1.41, 9.08], [2.81, 0.0, 11.06], [5.62, 0.0, 11.04], [5.62, 2.81, 11.06], [2.81, 2.81, 11.05], [0.0, 0.0, 13.02], [1.4, 4.22, 13.02], [1.4, 1.4, 13.02], [2.81, 2.81, 13.02], [4.22, 1.4, 13.02], [4.22, 4.22, 13.02], [0.0, 2.81, 15.01], [2.81, 2.81, 15.01], [2.81, 0.0, 15.01], [0.0, 0.0, 15.01], [2.81, 2.81, 17.0], [4.22, 1.4, 17.0], [4.22, 4.22, 17.0], [0.0, 0.0, 17.0], [1.4, 4.22, 17.0], [1.4, 1.4, 17.0], [2.81, 0.0, 18.98], [0.0, 0.0, 18.98], [5.62, 2.81, 18.98], [2.81, 2.81, 18.98], [0.0, 5.62, 20.94], [1.41, 4.21, 21.0], [1.4, 1.41, 21.0], [2.81, 2.81, 20.94], [4.22, 1.4, 21.0], [4.22, 4.22, 20.99], [0.0, 2.81, 22.86], [2.81, 2.81, 22.97], [2.81, 0.0, 22.86], [0.0, 5.62, 22.97], [2.81, 2.81, 24.94], [4.23, 1.41, 24.93], [4.22, 4.22, 24.93], [0.0, 5.62, 24.94], [1.4, 4.21, 24.92], [1.42, 1.4, 24.93], [5.62, 5.62, 36.11], [5.62, 2.81, 35.52], [1.41, 1.42, 33.47], [1.4, 4.22, 32.92], [1.4, 1.41, 30.38], [1.4, 4.22, 29.84], [0.01, 0.01, 27.9], [5.62, 2.79, 27.1], [2.81, 2.81, 36.11], [2.81, 0.0, 35.52], [4.22, 4.23, 33.47], [4.21, 1.41, 32.92], [4.21, 4.22, 30.37], [4.21, 1.42, 29.83], [2.81, 2.83, 27.9], [2.81, 5.6, 27.11]], "relaxed_positions_A": [[0.0, 2.81, 7.17], [2.81, 2.81, 7.09], [2.81, 0.0, 7.17], [5.62, 0.0, 7.09], [2.81, 2.81, 9.06], [4.21, 1.4, 9.08], [4.21, 4.21, 9.08], [5.62, 0.0, 9.06], [1.4, 4.22, 9.08], [1.4, 1.41, 9.08], [2.81, 0.0, 11.06], [5.62, 0.0, 11.04], [5.62, 2.81, 11.06], [2.81, 2.81, 11.05], [0.0, 0.0, 13.02], [1.4, 4.22, 13.02], [1.4, 1.4, 13.02], [2.81, 2.81, 13.02], [4.22, 1.4, 13.02], [4.22, 4.22, 13.02], [0.0, 2.81, 15.01], [2.81, 2.81, 15.01], [2.81, 0.0, 15.01], [0.0, 0.0, 15.01], [2.81, 2.81, 17.0], [4.22, 1.4, 17.0], [4.22, 4.22, 17.0], [0.0, 0.0, 17.0], [1.4, 4.22, 17.0], [1.4, 1.4, 17.0], [2.81, 0.0, 18.98], [0.0, 0.0, 18.98], [5.62, 2.81, 18.98], [2.81, 2.81, 18.98], [0.0, 5.62, 20.99], [1.41, 4.21, 20.97], [1.41, 1.4, 20.97], [2.81, 2.81, 20.99], [4.22, 1.4, 20.97], [4.22, 4.21, 20.97], [0.0, 2.81, 22.9], [2.81, 2.81, 22.98], [2.81, -0.0, 22.9], [0.0, 5.62, 22.98], [2.81, 2.81, 25.12], [4.23, 1.42, 24.97], [4.2, 4.23, 24.99], [0.0, 5.62, 25.12], [1.39, 4.2, 24.97], [1.42, 1.39, 24.99], [5.62, 5.61, 36.14], [5.62, 2.81, 35.55], [1.41, 1.41, 33.5], [1.4, 4.21, 32.95], [1.41, 1.41, 30.35], [1.41, 4.21, 29.71], [0.0, -0.0, 27.83], [5.62, 2.81, 26.93], [2.81, 2.8, 36.14], [2.81, -0.0, 35.55], [4.22, 4.22, 33.5], [4.21, 1.4, 32.95], [4.22, 4.22, 30.35], [4.22, 1.4, 29.71], [2.81, 2.81, 27.83], [2.81, 5.62, 26.93]], "largest_force_eV_per_A": 0.042}, "run_times": ["structure search with the learned potential PET-MAD and D3 (66 atoms): 134 s on 16 vCPUs (Intel Xeon).", "r²SCAN+rVV10 potentials and edges of a bulk crystal in our DFT code (10 atoms): 12 s on 16 vCPUs (Intel Xeon).", "HSE06 band edges of a bulk crystal in our DFT code (10 atoms): 20 s on 16 vCPUs (AMD EPYC).", "r²SCAN+rVV10 relaxation of a slab in our DFT code, 4 runs (50 to 66 atoms): 74 to 788 s each on 16 vCPUs (AMD EPYC).", "r²SCAN+rVV10 single point of a slab in our DFT code, 4 runs (50 to 66 atoms): 77 to 675 s each on 16 vCPUs (AMD EPYC, Intel Xeon).", "r²SCAN+rVV10 relaxation of a slab in our DFT code (16 atoms): 63 s on 16 vCPUs (Intel Xeon).", "r²SCAN+rVV10 single point of a slab in our DFT code (16 atoms): 86 s on 16 vCPUs (Intel Xeon)."]}